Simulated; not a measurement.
{"series": "Paramagnetic pairs with Al on a site of Si in 3C-SiC, at the charge 0", "what_changes": "its partner (a small v is a vacancy)", "about": "These values are gathered from the members' own records, and the series may have further members that aren't given here. A pair of members is compared in the methods that have both. The methods disagree on it if two put it in opposite orders, each by more than any stated margin, and it's otherwise too close to tell if one is within that margin. Signs are counted likewise. A percentage is null where the mean size is within the margin. Agreement between methods doesn't show that they're right.", "quantities": [{"quantity": "the principal hyperfine coupling of ¹³C, for the shell and along the axis where it's largest in HSE06, in MHz", "methods_and_checks": ["These are calculated by DFT in VASP, in HSE06, a dielectric-dependent PBE0, r²SCAN and PBEsol, all at HSE06's static structure, with no spin–orbit coupling. Even in the hybrids, a small isotropic part can be off by tens of per cent or more for that reason, as each record's tests on radicals show. Each cell has one k-point. For the same spin density a coupling goes as 1/S. Against measured couplings, HSE06's median error in size was 7% for nuclei other than transition-metal guests' own, which passed our check, and 39% for those, which missed it: d³ and d⁵ ions were too small, and the d⁷ and d⁸ ions of Co, Ni and Cu too large."], "members": [{"member": "C_Si, S = 1/2", "note": "its own record has a further note", "HSE06": 139.0, "DD-PBE0": 121.0, "r²SCAN": 147.0}, {"member": "v_C, S = 1/2", "note": "no value for PBEsol, whose state differs from HSE06's; its own record has a further note", "HSE06": 31.5, "DD-PBE0": 32.5, "r²SCAN": 36.8}]}, {"quantity": "the principal hyperfine coupling of ²⁹Si, for the shell and along the axis where it's largest in HSE06, in MHz", "methods_and_checks": ["These are calculated by DFT in VASP, in HSE06, a dielectric-dependent PBE0, r²SCAN and PBEsol, all at HSE06's static structure, with no spin–orbit coupling. Even in the hybrids, a small isotropic part can be off by tens of per cent or more for that reason, as each record's tests on radicals show. Each cell has one k-point. For the same spin density a coupling goes as 1/S. Against measured couplings, HSE06's median error in size was 7% for nuclei other than transition-metal guests' own, which passed our check, and 39% for those, which missed it: d³ and d⁵ ions were too small, and the d⁷ and d⁸ ions of Co, Ni and Cu too large."], "members": [{"member": "C_Si, S = 1/2", "note": "its own record has a further note", "HSE06": 26.8, "DD-PBE0": 23.2, "r²SCAN": 24.2}, {"member": "v_C, S = 1/2", "note": "no value for PBEsol, whose state differs from HSE06's; its own record has a further note", "HSE06": -446.0, "DD-PBE0": -406.0, "r²SCAN": -450.0}]}]}